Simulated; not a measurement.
{"material": "P6₃/mmc V₂AlC(0001) on P2₁/c As₂Se₃(010)", "family": "metals on semiconductors and insulators", "design": {"substrate": "As2Se3", "film": "V2AlC", "fit": 1}, "method": "One abrupt interface between two stoichiometric slabs in vacuum, at 0 K, with the film strained to the substrate. Indices are on the axes of each space group's standard setting. Each crystal was relaxed beforehand in r²SCAN+rVV10 in VASP. The learned potential PET-MAD ranked its faces and endings, and with D3 chose the arrangement, and but for magnetic metals and some other magnets set the film's thinning and inner displacements and each slab's far face, which DFT holds as they are. r²SCAN+rVV10 in our DFT code (PAW, 480 eV, dipole correction) relaxed up to 6 Å on each side of the interface, and the same atoms of each slab alone, for up to three pairs of endings. The values are those of the pair with the highest work of separation less the cost of its two cuts, which is the potential's less what the bare slabs gain in DFT. Band edges are those of the unstrained bulk crystals in HSE06, plus any spin–orbit shift from r²SCAN in VASP, lined up by the atoms' potentials in each slab's middle, and followed to the interface along any field there.", "check_against_measurements": {"summary": "The barriers were compared with published measurements on 249 pairs, whatever face was measured and with a pair's two barriers related by its measured gap, and were 0.45 eV off for electrons and 0.53 for holes (root mean square), with the largest misses on wide gaps. Their differences between two substrates under one metal beat predicting none, though for electrons only narrowly without the gaps of over 5 eV, but those between two metals on one substrate didn't: they were 0.44 eV off against 0.38, though 70% of those measured at 0.2 eV or more had the right sign. The works were compared with those of 62 pairs, mostly from liquid drops on ceramics or glass and then raised by 28% (the median by which the solid metals' calculated surface energies exceed their liquids' measured surface tensions), and were 0.76 J/m² too high on average, most of all on nitrides, SiC and diamond, and their differences were worse than predicting none (1.04 against 0.54 J/m²). The dipole is unchecked. Where two metals' barriers were calculated to differ by 0.65 eV or more, the measured difference was typically a third of that, so a ranking of metals is the calculation's, and may not hold in real contacts. The 25 electron barriers that were calculated at 0.6 eV or less, with 1.5 eV or more for holes, were 0.5 eV too low on average. About a fifth of the library was added after this comparison: most of its magnets, ordered alloys and semimetals, every crystal of over 24 atoms, and those with Pr, Nd or a noble gas. Eleven electron barriers with those metals, seven of them Cr's, were then 0.77 eV off, or 0.43 without Cr on BN, which was 2.2 eV too low. Three more were stopped unfinished.", "properties": {"electron barrier": {"bar": "missed, with an error in a change of substrate of 0.63 eV, against a bar of 0.40 and 1.31 for predicting no change", "least_change_taken_as_resolved": "0.65 eV"}, "hole barrier": {"bar": "missed, with an error in a change of substrate of 0.80 eV, against a bar of 0.40 and 1.71 for predicting no change", "least_change_taken_as_resolved": "0.8 eV"}}, "failed": {"a barrier's change between two metals on one substrate": "an error of 0.44 eV, against a bar of 0.40 and 0.38 for predicting no change", "work of separation": "an error in a change of 1.04 J/m², against a bar of 0.45 and 0.54 for predicting no change"}}, "known_limit": "Against measurements of liquid metals on crystals with a gap, this method's works of separation did worse than predicting no change. They are those of ideal, clean faces, and can be many times the measured ones, above all on diamond, SiC and nitrides.", "warnings": ["Nothing tests how far the two crystals would react in time, or whether this interface could be grown. Other faces, endings or oxygen contents can give very different values."], "caution": "Some of these results are doubtful; see the notes after them.", "substrate": {"formula": "As2Se3", "space_group": "P2_1/c", "lattice_lengths_A": [4.306, 9.982, 12.828], "face": "(010)", "cells_in_the_ending": 1, "outer_planes_before_relaxing": "Se₂, As₂Se at 1.0 Å, As₂Se at 2.2 Å, Se₂ at 3.0 Å", "on_the_relaxed_bare_face": "each element's outermost atom lies at a depth of 0.0 Å for Se and 0.8 Å for As", "hse06_gap_eV": 1.96, "r2scan_rvv10_gap_without_spin_orbit_coupling_eV": 1.47, "spin_orbit_coupling_included": true, "bare_ionisation_energy_eV": 5.66, "bare_electron_affinity_eV": 3.69}, "film": {"formula": "V2AlC", "space_group": "P6_3/mmc", "lattice_lengths_A": [2.88, 2.88, 13.097], "face": "(0001)", "cells_in_the_ending": 1, "outer_planes_before_relaxing": "V, C at 1.1 Å, V at 2.3 Å", "on_the_relaxed_bare_face": "each element's outermost atom lies at a depth of 0.0 Å for V, 1.1 Å for C and 4.4 Å for Al", "note": "The lattice lengths are the unstrained crystal's, and the bare levels the strained film's.", "bare_work_function_eV": 4.97}, "fit": "15 cells of V₂AlC(0001) on 2 of As₂Se₃(010), with [11-20] along [100], in 104.4 Å² and 220 atoms; the film is strained by −0.2% and −2.9% in the plane and +0.9% along its normal", "values": {"electron_barrier_eV": 1.52, "hole_barrier_eV": 0.45, "work_of_separation_J_per_m2": 3.34, "shortest_distance_across_A": 2.33, "interface_dipole_eV": -0.24}, "standard_errors": {}, "definitions": {"electron_barrier_eV": "The substrate's conduction edge less the Fermi level.", "hole_barrier_eV": "The Fermi level less the substrate's valence edge.", "work_of_separation_J_per_m2": "The energy to part the interface into two relaxed slabs, with the film still strained.", "shortest_distance_across_A": "The shortest distance between an atom of the substrate and one of the film.", "interface_dipole_eV": "How far joining raises the film's levels against the substrate's, from where a common vacuum level puts them."}, "search": ["the learned potential PET-MAD, with D3's dispersion, relaxed 32 placings of 2 pairs of endings, and has a work of separation of 3.73 J/m² for this one", "As₂Se₃ ends, before relaxing and in one cell of its face, in Se₂, As₂Se at 1.0 Å, As₂Se at 2.2 Å, Se₂ at 3.0 Å", "V₂AlC ends, before relaxing and in one cell of its face, in V, C at 1.1 Å, V at 2.3 Å"], "other_endings": [], "bonding": "shortest distance across 2.33 Å (V–Se, the film's atom first); contacts within 1.17 times their covalent radii and 0.7 Å of both atoms' shortest: V–Se 18.2 per nm² at 2.33–2.62 Å, V–As 11.5 per nm² at 2.45–3.17 Å", "structure": {"cell_A": [[-8.613, 0.0, 0.0], [-4.197, -12.122, 0.0], [0.0, 0.0, 50.4]], "symbols": "Se Se As As Se Se As As Se Se Se Se As As Se Se As As Se Se Se Se As As Se Se As As Se Se Se Se As As Se Se As As Se Se Se Se As As Se Se As As Se Se Se Se As As Se Se As As Se Se Se Se As As Se Se As As Se Se Se Se As As Se Se As As Se Se Se Se As As Se Se As As Se Se Se Se As As Se Se As As Se Se Al V C V Al V C V Al V C V Al V C V Al V C V Al V C V Al V C V Al V C V Al V C V Al V C V Al V C V Al V C V Al V C V Al V C V Al V C V Al V C V Al V C V Al V C V Al V C V Al V C V Al V C V Al V C V Al V C V Al V C V Al V C V Al V C V Al V C V Al V C V Al V C V Al V C V", "substrate_atoms": 100, "positions_from_the_learned_potential_A": [[-6.19, -1.75, 6.72], [-6.12, -7.16, 6.88], [-4.65, -0.07, 7.57], [-4.56, -8.83, 7.71], [-8.17, -4.48, 7.77], [-5.97, -10.55, 8.71], [-6.76, -2.78, 8.81], [-6.76, -6.1, 8.93], [-8.33, -1.12, 9.63], [-8.29, -7.8, 9.81], [-4.38, -4.2, 11.71], [-4.33, -10.94, 11.99], [-5.89, -5.93, 12.55], [-5.9, -9.26, 12.77], [-6.7, -1.47, 12.82], [-4.49, -7.53, 13.78], [-8.1, -3.2, 13.83], [-7.99, -11.99, 14.04], [-6.53, -4.88, 14.61], [-6.48, -10.26, 14.89], [-6.33, -1.86, 16.7], [-6.28, -7.25, 16.98], [-4.82, -0.13, 17.55], [-4.71, -8.92, 17.76], [-8.32, -4.59, 17.81], [-6.11, -10.65, 18.77], [-6.91, -2.86, 18.82], [-6.92, -6.2, 19.04], [-8.48, -1.18, 19.6], [-8.43, -7.92, 19.88], [-4.38, -4.2, 21.69], [-4.33, -10.94, 21.97], [-5.89, -5.93, 22.54], [-5.9, -9.26, 22.76], [-6.7, -1.47, 22.8], [-4.49, -7.53, 23.76], [-8.1, -3.2, 23.81], [-7.99, -11.99, 24.03], [-6.53, -4.88, 24.59], [-6.48, -10.26, 24.87], [-6.32, -1.14, 26.97], [-4.86, -7.45, 27.35], [-8.55, -12.05, 27.57], [-3.52, -9.15, 27.71], [-7.77, -4.71, 29.86], [-5.98, -10.54, 30.74], [-5.08, -3.47, 30.62], [-5.75, -5.96, 30.5], [-7.9, -1.56, 30.74], [-7.84, -8.12, 30.74], [-1.88, -1.75, 6.72], [-10.43, -7.16, 6.88], [-0.34, -0.07, 7.57], [-8.87, -8.83, 7.71], [-3.87, -4.48, 7.77], [-10.28, -10.55, 8.71], [-2.45, -2.78, 8.81], [-2.45, -6.1, 8.93], [-4.03, -1.12, 9.63], [-3.98, -7.8, 9.81], [-8.69, -4.2, 11.71], [-8.63, -10.94, 11.99], [-10.19, -5.93, 12.55], [-10.2, -9.26, 12.77], [-2.39, -1.47, 12.82], [-8.8, -7.53, 13.78], [-3.8, -3.2, 13.83], [-12.29, -11.99, 14.04], [-2.23, -4.88, 14.61], [-10.78, -10.26, 14.89], [-2.02, -1.86, 16.7], [-10.58, -7.25, 16.98], [-0.52, -0.13, 17.55], [-9.01, -8.92, 17.76], [-4.01, -4.59, 17.81], [-10.42, -10.65, 18.77], [-2.61, -2.86, 18.82], [-2.62, -6.2, 19.04], [-4.18, -1.18, 19.6], [-4.12, -7.92, 19.88], [-8.69, -4.2, 21.69], [-8.63, -10.94, 21.97], [-10.19, -5.93, 22.54], [-10.2, -9.26, 22.76], [-2.39, -1.47, 22.8], [-8.8, -7.53, 23.76], [-3.8, -3.2, 23.81], [-12.29, -11.99, 24.03], [-2.23, -4.88, 24.59], [-10.78, -10.26, 24.87], [-1.01, -2.11, 26.95], [-9.94, -8.14, 27.54], [-8.42, -0.56, 28.0], [-8.27, -9.79, 27.77], [-3.46, -3.56, 28.81], [-10.33, -11.18, 30.74], [-1.88, -3.48, 30.62], [-9.8, -5.96, 30.51], [-3.51, -0.86, 30.77], [-3.38, -8.57, 30.77], [-3.42, -5.66, 43.68], [-1.99, -4.86, 41.47], [-3.44, -4.06, 40.33], [-3.42, -5.68, 39.18], [-1.99, -4.88, 37.02], [-3.43, -5.67, 34.92], [-3.45, -4.07, 33.77], [-2.02, -4.89, 32.67], [-4.84, -8.08, 43.68], [-3.41, -7.29, 41.47], [-4.85, -6.48, 40.33], [-4.83, -8.1, 39.18], [-3.4, -7.31, 37.02], [-4.87, -8.11, 34.88], [-4.87, -6.49, 33.79], [-3.41, -7.26, 32.69], [-6.25, -10.51, 43.68], [-4.82, -9.71, 41.47], [-6.26, -8.91, 40.33], [-6.25, -10.53, 39.18], [-4.82, -9.73, 37.02], [-6.25, -10.54, 34.86], [-6.25, -8.91, 33.69], [-4.77, -9.69, 32.61], [-3.47, -0.81, 43.68], [-2.04, -0.01, 41.47], [-7.68, -11.33, 40.33], [-3.46, -0.83, 39.18], [-2.03, -0.03, 37.02], [-3.46, -0.85, 34.85], [-7.66, -11.34, 33.69], [-6.27, -12.11, 32.58], [-4.88, -3.23, 43.68], [-3.45, -2.44, 41.47], [-4.89, -1.63, 40.33], [-4.88, -3.25, 39.18], [-3.45, -2.46, 37.02], [-4.9, -3.25, 34.86], [-4.9, -1.65, 33.69], [-3.46, -2.48, 32.57], [-9.16, -5.66, 43.68], [-7.74, -4.86, 41.47], [-9.18, -4.06, 40.33], [-9.16, -5.68, 39.18], [-7.73, -4.88, 37.02], [-9.13, -5.67, 34.86], [-9.17, -4.06, 33.68], [-7.75, -4.87, 32.44], [-10.58, -8.08, 43.68], [-9.15, -7.29, 41.47], [-10.59, -6.48, 40.33], [-10.58, -8.1, 39.18], [-9.15, -7.31, 37.02], [-10.54, -8.11, 34.89], [-10.59, -6.49, 33.8], [-9.16, -7.29, 32.62], [-11.99, -10.51, 43.68], [-10.56, -9.71, 41.47], [-3.39, -8.91, 40.33], [-11.99, -10.53, 39.18], [-10.56, -9.73, 37.02], [-11.99, -10.53, 34.88], [-3.39, -8.87, 33.81], [-10.62, -9.7, 32.6], [-0.6, -0.81, 43.68], [-7.78, -0.01, 41.47], [-4.81, -11.33, 40.33], [-0.59, -0.83, 39.18], [-7.78, -0.03, 37.02], [-0.6, -0.82, 34.83], [-4.78, -11.33, 33.69], [-7.71, -0.0, 32.56], [-2.01, -3.23, 43.68], [-9.19, -2.44, 41.47], [-2.02, -1.63, 40.33], [-2.01, -3.25, 39.18], [-9.19, -2.46, 37.02], [-2.0, -3.25, 34.86], [-2.02, -1.64, 33.69], [-9.19, -2.43, 32.57], [-6.29, -5.66, 43.68], [-4.86, -4.86, 41.47], [-6.31, -4.06, 40.33], [-6.29, -5.68, 39.18], [-4.86, -4.88, 37.02], [-6.33, -5.67, 34.86], [-6.33, -4.06, 33.66], [-4.87, -4.88, 32.66], [-7.71, -8.08, 43.68], [-6.28, -7.29, 41.47], [-7.72, -6.48, 40.33], [-7.71, -8.1, 39.18], [-6.27, -7.31, 37.02], [-7.7, -8.11, 34.85], [-7.73, -6.47, 33.66], [-6.3, -7.25, 32.59], [-9.12, -10.51, 43.68], [-7.69, -9.71, 41.47], [-9.13, -8.91, 40.33], [-9.12, -10.53, 39.18], [-7.69, -9.73, 37.02], [-9.08, -10.53, 34.84], [-9.13, -8.92, 33.69], [-7.63, -9.67, 32.55], [-6.34, -0.81, 43.68], [-4.91, -0.01, 41.47], [-10.55, -11.33, 40.33], [-6.34, -0.83, 39.18], [-4.9, -0.03, 37.02], [-6.33, -0.84, 34.85], [-10.55, -11.32, 33.77], [-4.91, -0.02, 32.6], [-7.75, -3.23, 43.68], [-6.32, -2.44, 41.47], [-7.76, -1.63, 40.33], [-7.75, -3.25, 39.18], [-6.32, -2.46, 37.02], [-7.75, -3.27, 34.82], [-7.76, -1.62, 33.73], [-6.35, -2.43, 32.55]], "relaxed_positions_A": [[-6.19, -1.75, 6.72], [-6.12, -7.16, 6.88], [-4.65, -0.07, 7.57], [-4.56, -8.83, 7.71], [-8.17, -4.48, 7.77], [-5.97, -10.55, 8.71], [-6.76, -2.78, 8.81], [-6.76, -6.1, 8.93], [-8.33, -1.12, 9.63], [-8.29, -7.8, 9.81], [-4.38, -4.2, 11.71], [-4.33, -10.94, 11.99], [-5.89, -5.93, 12.55], [-5.9, -9.26, 12.77], [-6.7, -1.47, 12.82], [-4.49, -7.53, 13.78], [-8.1, -3.2, 13.83], [-7.99, -11.99, 14.04], [-6.53, -4.88, 14.61], [-6.48, -10.26, 14.89], [-6.33, -1.86, 16.7], [-6.28, -7.25, 16.98], [-4.82, -0.13, 17.55], [-4.71, -8.92, 17.76], [-8.32, -4.59, 17.81], [-6.11, -10.65, 18.77], [-6.91, -2.86, 18.82], [-6.92, -6.2, 19.04], [-8.48, -1.18, 19.6], [-8.43, -7.92, 19.88], [-4.38, -4.2, 21.69], [-4.33, -10.94, 21.97], [-5.89, -5.93, 22.54], [-5.9, -9.26, 22.76], [-6.7, -1.47, 22.8], [-4.49, -7.53, 23.76], [-8.1, -3.2, 23.81], [-7.99, -11.99, 24.03], [-6.53, -4.88, 24.59], [-6.48, -10.26, 24.87], [-7.02, -1.03, 26.9], [-4.86, -7.61, 27.83], [-8.86, -12.72, 27.18], [-3.71, -9.41, 27.18], [-7.7, -4.94, 29.9], [-5.91, -10.6, 30.77], [-4.97, -3.45, 30.75], [-5.63, -6.17, 30.53], [-7.84, -1.68, 30.75], [-7.84, -8.22, 30.76], [-1.88, -1.75, 6.72], [-10.43, -7.16, 6.88], [-0.34, -0.07, 7.57], [-8.87, -8.83, 7.71], [-3.87, -4.48, 7.77], [-10.28, -10.55, 8.71], [-2.45, -2.78, 8.81], [-2.45, -6.1, 8.93], [-4.03, -1.12, 9.63], [-3.98, -7.8, 9.81], [-8.69, -4.2, 11.71], [-8.63, -10.94, 11.99], [-10.19, -5.93, 12.55], [-10.2, -9.26, 12.77], [-2.39, -1.47, 12.82], [-8.8, -7.53, 13.78], [-3.8, -3.2, 13.83], [-12.29, -11.99, 14.04], [-2.23, -4.88, 14.61], [-10.78, -10.26, 14.89], [-2.02, -1.86, 16.7], [-10.58, -7.25, 16.98], [-0.52, -0.13, 17.55], [-9.01, -8.92, 17.76], [-4.01, -4.59, 17.81], [-10.42, -10.65, 18.77], [-2.61, -2.86, 18.82], [-2.62, -6.2, 19.04], [-4.18, -1.18, 19.6], [-4.12, -7.92, 19.88], [-8.69, -4.2, 21.69], [-8.63, -10.94, 21.97], [-10.19, -5.93, 22.54], [-10.2, -9.26, 22.76], [-2.39, -1.47, 22.8], [-8.8, -7.53, 23.76], [-3.8, -3.2, 23.81], [-12.29, -11.99, 24.03], [-2.23, -4.88, 24.59], [-10.78, -10.26, 24.87], [-1.74, -0.77, 27.29], [-10.08, -8.93, 27.96], [-8.55, 0.25, 28.21], [-8.33, -10.57, 27.85], [-4.69, -3.32, 28.53], [-10.25, -11.3, 30.77], [-1.74, -3.5, 30.69], [-9.93, -6.08, 30.54], [-3.38, -0.93, 30.77], [-3.32, -8.69, 30.79], [-3.34, -5.75, 43.73], [-1.91, -4.96, 41.52], [-3.35, -4.15, 40.38], [-3.33, -5.77, 39.23], [-1.9, -4.98, 37.07], [-3.36, -5.77, 34.94], [-3.37, -4.15, 33.78], [-1.92, -4.97, 32.71], [-4.75, -8.18, 43.73], [-3.32, -7.38, 41.52], [-4.76, -6.58, 40.38], [-4.75, -8.2, 39.23], [-3.32, -7.4, 37.07], [-4.78, -8.2, 34.93], [-4.79, -6.57, 33.81], [-3.33, -7.36, 32.7], [-6.16, -10.6, 43.73], [-4.73, -9.81, 41.52], [-6.18, -9.0, 40.38], [-6.16, -10.62, 39.23], [-4.73, -9.83, 37.07], [-6.15, -10.63, 34.89], [-6.17, -9.0, 33.76], [-4.69, -9.78, 32.65], [-3.38, -0.91, 43.73], [-1.95, -0.11, 41.52], [-7.59, -11.43, 40.38], [-3.38, -0.92, 39.23], [-1.95, -0.13, 37.07], [-3.38, -0.94, 34.88], [-7.58, -11.42, 33.72], [-6.18, -12.19, 32.6], [-4.79, -3.33, 43.73], [-3.36, -2.53, 41.52], [-4.81, -1.73, 40.38], [-4.79, -3.35, 39.23], [-3.36, -2.55, 37.07], [-4.81, -3.35, 34.87], [-4.82, -1.74, 33.73], [-3.35, -2.56, 32.57], [-9.08, -5.75, 43.73], [-7.65, -4.96, 41.52], [-9.09, -4.15, 40.38], [-9.08, -5.77, 39.23], [-7.65, -4.98, 37.07], [-9.06, -5.77, 34.91], [-9.08, -4.16, 33.76], [-7.69, -4.93, 32.48], [-10.49, -8.18, 43.73], [-9.06, -7.38, 41.52], [-10.51, -6.58, 40.38], [-10.49, -8.2, 39.23], [-9.06, -7.4, 37.07], [-10.48, -8.19, 34.94], [-10.51, -6.57, 33.83], [-9.1, -7.37, 32.66], [-11.91, -10.6, 43.73], [-10.48, -9.81, 41.52], [-3.31, -9.0, 40.38], [-11.9, -10.62, 39.23], [-10.47, -9.83, 37.07], [-11.9, -10.61, 34.93], [-3.31, -8.97, 33.85], [-10.55, -9.81, 32.62], [-0.51, -0.91, 43.73], [-7.69, -0.11, 41.52], [-4.72, -11.43, 40.38], [-0.51, -0.92, 39.23], [-7.69, -0.13, 37.07], [-0.52, -0.9, 34.88], [-4.69, -11.42, 33.74], [-7.61, -0.11, 32.61], [-1.92, -3.33, 43.73], [-9.11, -2.53, 41.52], [-1.94, -1.73, 40.38], [-1.92, -3.35, 39.23], [-9.1, -2.55, 37.07], [-1.92, -3.35, 34.89], [-1.94, -1.73, 33.74], [-9.08, -2.53, 32.66], [-6.21, -5.75, 43.73], [-4.78, -4.96, 41.52], [-6.22, -4.15, 40.38], [-6.21, -5.77, 39.23], [-4.77, -4.98, 37.07], [-6.24, -5.76, 34.89], [-6.25, -4.15, 33.71], [-4.8, -4.99, 32.65], [-7.62, -8.18, 43.73], [-6.19, -7.38, 41.52], [-7.63, -6.58, 40.38], [-7.62, -8.2, 39.23], [-6.19, -7.4, 37.07], [-7.63, -8.19, 34.88], [-7.65, -6.56, 33.69], [-6.22, -7.35, 32.62], [-9.03, -10.6, 43.73], [-7.61, -9.81, 41.52], [-9.05, -9.0, 40.38], [-9.03, -10.62, 39.23], [-7.6, -9.83, 37.07], [-9.0, -10.61, 34.88], [-9.06, -9.0, 33.75], [-7.56, -9.73, 32.6], [-6.25, -0.91, 43.73], [-4.82, -0.11, 41.52], [-10.46, -11.43, 40.38], [-6.25, -0.92, 39.23], [-4.82, -0.13, 37.07], [-6.24, -0.92, 34.91], [-10.46, -11.41, 33.82], [-4.83, -0.11, 32.63], [-7.66, -3.33, 43.73], [-6.24, -2.53, 41.52], [-7.68, -1.73, 40.38], [-7.66, -3.35, 39.23], [-6.23, -2.55, 37.07], [-7.66, -3.35, 34.89], [-7.68, -1.7, 33.81], [-6.3, -2.52, 32.6]], "largest_force_eV_per_A": 0.053}, "notes_on_the_results": {"warnings": ["The joined cell has rearranged, moving an atom of As in As₂Se₃ by 2.8 Å, and another search could end elsewhere.", "The crystals have begun to react or mix, and the values include that. These atoms have lost at least half of their shortest bonds to their own crystal, and are bonded to the other: 4 Se of As₂Se₃ (from As to V)."]}, "run_times": ["structure search with the learned potential PET-MAD and D3 (220 atoms): 525 s on 16 vCPUs (AMD EPYC).", "r²SCAN+rVV10 potentials and edges of a bulk crystal in our DFT code (20 atoms): 7 s on 16 vCPUs (AMD EPYC).", "HSE06 band edges of a bulk crystal in our DFT code (20 atoms): 35 s on 16 vCPUs (AMD EPYC).", "r²SCAN+rVV10 relaxation of a slab in our DFT code, 3 runs (100 to 220 atoms): 92 to 1,881 s each on 16 vCPUs (AMD EPYC).", "r²SCAN+rVV10 single point of a slab in our DFT code (220 atoms): 451 s on 60 vCPUs (Intel Xeon).", "r²SCAN+rVV10 single point of a slab in our DFT code, 2 runs (100 to 120 atoms): 155 to 248 s each on 16 vCPUs (AMD EPYC)."]}